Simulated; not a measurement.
{"series": "Clusters of 4 atoms on Ru(0001), with a quarter layer of O in hcp hollows (2×2)", "what_changes": "the metal", "about": "These values are gathered from the members' own records, and the series may have further members that aren't given here. A pair of members is compared in the methods that have both. The methods disagree on it if two put it in opposite orders, each by more than any stated margin, and it's otherwise too close to tell if one is within that margin. Signs are counted likewise. A percentage is null where the mean size is within the margin. Agreement between methods doesn't show that they're right.", "quantities": [{"quantity": "heaped less flat, for the whole cluster (positive if flat is lower), in eV", "methods_and_checks": ["Slab DFT in our DFT code, on the lowest flat and heaped clusters that a search with learned potentials and DFT found. Each semilocal method relaxed those, and any hybrid's or VASP's values are single points. A positive binding is a gain. One that breaks or much stretches a bond of the slab counts as reacted, and is used only where no other was found, or where most clusters react. A cluster is heaped if an atom sits on top of others, or stands over 1.2 Å above one and clearly further from the slab, so an upright one counts. Any other is called flat, and can be tilted, puckered or even three-dimensional. Either may be a saddle. This method missed our own marks against measurements. In r²SCAN+rVV10, dimers' binding on metals had a median error of 47% (0.09 eV; always guessing the measured median gives 34%), too strong in 6 of 14, with the right sign in 10 of 11 changes over 0.1 eV. Lone atoms' binding, nearly all on metals, had a median error of 26% (0.53 eV; always guessing the measured median gives 15%), too strong in 21 of 26, with the right sign in 48 of 62 changes over 0.1 eV. Whether the flat cluster of six is the lower gave the observed wetting in 50 of 59 pairs, and wrongly said 'wets' in 9 and 'does not wet' in 0, while guessing that metals alone are wetted gets 50. No nitride, silica or passivated face was among these. The search can miss a form's lowest cluster, and the slab, its mesh or a sheet's cell can be too small. A search of twice the effort from another seed, on 25 random pairs whose surface mostly stays intact, ended over 0.1 eV lower for 8 of 129 structures and as much higher for 1 (by at most 1.2 eV, or 11% of that one's binding against free atoms). It found 6 forms that the first hadn't, and missed 3. With a denser mesh (and a metal one layer thicker) or a wider sheet, the binding per atom of 12 clusters of four against free atoms moved by at most 0.09 eV (2%). Heaped less flat moved by at most 0.11 eV (10% of its mean size), but for one case whose new search missed the lowest heap, by 2.0 eV."], "members": [{"member": "Ag", "note": "Its own record lists doubts.", "r²SCAN+rVV10": 0.28, "RPBE": -0.12, "PBEsol": 0.21}, {"member": "Al", "note": "A reacted structure lies 3.5 eV lower in r²SCAN+rVV10. Its own record lists doubts.", "r²SCAN+rVV10": 0.96, "RPBE": 0.69, "PBEsol": 1.09}, {"member": "Au", "note": "Its own record lists doubts.", "r²SCAN+rVV10": 0.29, "RPBE": 0.07, "PBEsol": 0.21}, {"member": "Bi", "note": "Its own record lists doubts.", "r²SCAN+rVV10": 2.0, "RPBE": 1.57, "PBEsol": 1.89}, {"member": "Co", "note": "A reacted structure lies 0.7 eV lower in r²SCAN+rVV10. Its own record lists doubts.", "r²SCAN+rVV10": 0.66, "RPBE": 0.36}, {"member": "Cu", "note": "Its own record lists doubts.", "r²SCAN+rVV10": 0.72, "RPBE": 0.12, "PBEsol": 0.55}, {"member": "In", "note": "Its own record lists doubts.", "r²SCAN+rVV10": 0.62, "RPBE": 0.48, "PBEsol": 0.63}, {"member": "Mg", "note": "A reacted structure lies 3.1 eV lower in r²SCAN+rVV10. Its own record lists doubts.", "r²SCAN+rVV10": 1.84, "PBEsol": 1.86}, {"member": "Mn", "note": "A reacted structure lies 2.2 eV lower in r²SCAN+rVV10. Its own record lists doubts.", "r²SCAN+rVV10": 1.42, "RPBE": 1.07, "PBEsol": 1.34}, {"member": "Mo", "note": "A reacted structure lies 5.6 eV lower in r²SCAN+rVV10. Its own record lists doubts.", "r²SCAN+rVV10": 0.79, "PBEsol": 0.66}, {"member": "Ni", "note": "A reacted structure lies 0.5 eV lower in r²SCAN+rVV10. Its own record lists doubts.", "r²SCAN+rVV10": 1.01, "RPBE": 0.62}, {"member": "Pd", "note": "A reacted structure lies 0.3 eV lower in r²SCAN+rVV10. Its own record lists doubts.", "r²SCAN+rVV10": 1.04, "RPBE": 0.66, "PBEsol": 0.9}, {"member": "Pt", "note": "Its own record lists doubts.", "r²SCAN+rVV10": 0.73, "RPBE": 0.52, "PBEsol": 0.44}, {"member": "Rh", "note": "A reacted structure lies 0.9 eV lower in r²SCAN+rVV10. Its own record lists doubts.", "r²SCAN+rVV10": 0.89, "RPBE": 0.46, "PBEsol": 0.67}, {"member": "Sb", "note": "Its own record lists doubts.", "r²SCAN+rVV10": 1.85, "RPBE": 1.52, "PBEsol": 1.76}, {"member": "Sn", "note": "Its own record lists doubts.", "r²SCAN+rVV10": 0.53, "RPBE": 0.42, "PBEsol": 0.57}], "agreement": {"margin": 0.05, "RPBE against r²SCAN+rVV10": {"on_each_member's_sign": {"agree": 13, "disagree": 1}, "on_each_pair's_order": {"agree": 75, "disagree": 5, "too_close_to_tell": 11}, "mean_difference": -0.326, "mean_absolute_difference_as_percent_of_the_mean_size": 35.1, "mean_absolute_difference_in_changes_between_members_as_percent_of_their_mean_size": 25.7}, "PBEsol against r²SCAN+rVV10": {"on_each_member's_sign": {"agree": 14, "disagree": 0}, "on_each_pair's_order": {"agree": 79, "disagree": 4, "too_close_to_tell": 8}, "mean_difference": -0.0843, "mean_absolute_difference_as_percent_of_the_mean_size": 11.3, "mean_absolute_difference_in_changes_between_members_as_percent_of_their_mean_size": 19.4}}}, {"quantity": "binding per atom, against lone adatoms, in eV", "methods_and_checks": ["Slab DFT in our DFT code, on the lowest flat and heaped clusters that a search with learned potentials and DFT found. Each semilocal method relaxed those, and any hybrid's or VASP's values are single points. A positive binding is a gain. One that breaks or much stretches a bond of the slab counts as reacted, and is used only where no other was found, or where most clusters react. A cluster is heaped if an atom sits on top of others, or stands over 1.2 Å above one and clearly further from the slab, so an upright one counts. Any other is called flat, and can be tilted, puckered or even three-dimensional. Either may be a saddle. This method missed our own marks against measurements. In r²SCAN+rVV10, dimers' binding on metals had a median error of 47% (0.09 eV; always guessing the measured median gives 34%), too strong in 6 of 14, with the right sign in 10 of 11 changes over 0.1 eV. Lone atoms' binding, nearly all on metals, had a median error of 26% (0.53 eV; always guessing the measured median gives 15%), too strong in 21 of 26, with the right sign in 48 of 62 changes over 0.1 eV. Whether the flat cluster of six is the lower gave the observed wetting in 50 of 59 pairs, and wrongly said 'wets' in 9 and 'does not wet' in 0, while guessing that metals alone are wetted gets 50. No nitride, silica or passivated face was among these. The search can miss a form's lowest cluster, and the slab, its mesh or a sheet's cell can be too small. A search of twice the effort from another seed, on 25 random pairs whose surface mostly stays intact, ended over 0.1 eV lower for 8 of 129 structures and as much higher for 1 (by at most 1.2 eV, or 11% of that one's binding against free atoms). It found 6 forms that the first hadn't, and missed 3. With a denser mesh (and a metal one layer thicker) or a wider sheet, the binding per atom of 12 clusters of four against free atoms moved by at most 0.09 eV (2%). Heaped less flat moved by at most 0.11 eV (10% of its mean size), but for one case whose new search missed the lowest heap, by 2.0 eV."], "members": [{"member": "Ag", "note": "Its own record lists doubts.", "r²SCAN+rVV10": 0.17, "RPBE": 0.06, "PBEsol": 0.16}, {"member": "Al", "note": "A reacted structure lies 3.5 eV lower in r²SCAN+rVV10. Its own record lists doubts.", "r²SCAN+rVV10": 0.15, "RPBE": 0.13, "PBEsol": 0.16}, {"member": "Au", "note": "Its own record lists doubts.", "r²SCAN+rVV10": 0.19, "RPBE": 0.09, "PBEsol": 0.18}, {"member": "Bi", "note": "Its own record lists doubts.", "r²SCAN+rVV10": -0.19, "RPBE": -0.24, "PBEsol": -0.2}, {"member": "Co", "note": "A reacted structure lies 0.7 eV lower in r²SCAN+rVV10. Its own record lists doubts.", "r²SCAN+rVV10": 0.58, "RPBE": 0.62}, {"member": "Cu", "note": "Its own record lists doubts.", "r²SCAN+rVV10": 0.4, "RPBE": 0.19, "PBEsol": 0.33}, {"member": "In", "note": "Its own record lists doubts.", "r²SCAN+rVV10": 0.09, "RPBE": -0.05, "PBEsol": 0.11}, {"member": "Mg", "note": "A reacted structure lies 3.1 eV lower in r²SCAN+rVV10. Its own record lists doubts.", "r²SCAN+rVV10": -0.02, "PBEsol": -0.05}, {"member": "Mn", "note": "A reacted structure lies 2.2 eV lower in r²SCAN+rVV10. Its own record lists doubts.", "r²SCAN+rVV10": 0.22, "RPBE": 0.31, "PBEsol": 0.4}, {"member": "Mo", "note": "A reacted structure lies 5.6 eV lower in r²SCAN+rVV10. Its own record lists doubts.", "r²SCAN+rVV10": 0.78, "PBEsol": 0.79}, {"member": "Ni", "note": "A reacted structure lies 0.5 eV lower in r²SCAN+rVV10. Its own record lists doubts.", "r²SCAN+rVV10": 0.63, "RPBE": 0.4}, {"member": "Pd", "note": "A reacted structure lies 0.3 eV lower in r²SCAN+rVV10. Its own record lists doubts.", "r²SCAN+rVV10": 0.18, "RPBE": 0.05, "PBEsol": 0.21}, {"member": "Pt", "note": "Its own record lists doubts.", "r²SCAN+rVV10": 0.37, "RPBE": 0.26, "PBEsol": 0.39}, {"member": "Rh", "note": "A reacted structure lies 0.9 eV lower in r²SCAN+rVV10. Its own record lists doubts.", "r²SCAN+rVV10": 0.56, "RPBE": 0.47, "PBEsol": 0.58}, {"member": "Sb", "note": "Its own record lists doubts.", "r²SCAN+rVV10": -0.24, "RPBE": -0.26, "PBEsol": -0.23}, {"member": "Sn", "note": "Its own record lists doubts.", "r²SCAN+rVV10": -0.01, "RPBE": -0.09, "PBEsol": 0.01}, {"member": "Zn", "note": "A reacted structure lies 0.9 eV lower in r²SCAN+rVV10. Its own record lists doubts.", "r²SCAN+rVV10": 0.22, "RPBE": 0.11, "PBEsol": 0.18}], "agreement": {"margin": 0.04, "RPBE against r²SCAN+rVV10": {"on_each_member's_sign": {"agree": 13, "disagree": 1, "too_close_to_tell": 1}, "on_each_pair's_order": {"agree": 85, "disagree": 4, "too_close_to_tell": 16}, "mean_difference": -0.0847, "mean_absolute_difference_as_percent_of_the_mean_size": 36.4, "mean_absolute_difference_in_changes_between_members_as_percent_of_their_mean_size": 32.3}, "PBEsol against r²SCAN+rVV10": {"on_each_member's_sign": {"agree": 13, "disagree": 0, "too_close_to_tell": 2}, "on_each_pair's_order": {"agree": 87, "disagree": 1, "too_close_to_tell": 17}, "mean_difference": 0.01, "mean_absolute_difference_as_percent_of_the_mean_size": 12.9, "mean_absolute_difference_in_changes_between_members_as_percent_of_their_mean_size": 17.0}}}, {"quantity": "energy per atom over the bulk metal, in eV", "methods_and_checks": ["Slab DFT in our DFT code, on the lowest flat and heaped clusters that a search with learned potentials and DFT found. Each semilocal method relaxed those, and any hybrid's or VASP's values are single points. A positive binding is a gain. One that breaks or much stretches a bond of the slab counts as reacted, and is used only where no other was found, or where most clusters react. A cluster is heaped if an atom sits on top of others, or stands over 1.2 Å above one and clearly further from the slab, so an upright one counts. Any other is called flat, and can be tilted, puckered or even three-dimensional. Either may be a saddle. This method missed our own marks against measurements. In r²SCAN+rVV10, dimers' binding on metals had a median error of 47% (0.09 eV; always guessing the measured median gives 34%), too strong in 6 of 14, with the right sign in 10 of 11 changes over 0.1 eV. Lone atoms' binding, nearly all on metals, had a median error of 26% (0.53 eV; always guessing the measured median gives 15%), too strong in 21 of 26, with the right sign in 48 of 62 changes over 0.1 eV. Whether the flat cluster of six is the lower gave the observed wetting in 50 of 59 pairs, and wrongly said 'wets' in 9 and 'does not wet' in 0, while guessing that metals alone are wetted gets 50. No nitride, silica or passivated face was among these. The search can miss a form's lowest cluster, and the slab, its mesh or a sheet's cell can be too small. A search of twice the effort from another seed, on 25 random pairs whose surface mostly stays intact, ended over 0.1 eV lower for 8 of 129 structures and as much higher for 1 (by at most 1.2 eV, or 11% of that one's binding against free atoms). It found 6 forms that the first hadn't, and missed 3. With a denser mesh (and a metal one layer thicker) or a wider sheet, the binding per atom of 12 clusters of four against free atoms moved by at most 0.09 eV (2%). Heaped less flat moved by at most 0.11 eV (10% of its mean size), but for one case whose new search missed the lowest heap, by 2.0 eV."], "members": [{"member": "Ag", "note": "Its own record lists doubts.", "r²SCAN+rVV10": 0.42, "RPBE": 0.27, "PBEsol": 0.41}, {"member": "Al", "note": "A reacted structure lies 3.5 eV lower in r²SCAN+rVV10. Its own record lists doubts.", "r²SCAN+rVV10": -0.51, "RPBE": -0.32, "PBEsol": -0.46}, {"member": "Au", "note": "Its own record lists doubts.", "r²SCAN+rVV10": 0.41, "RPBE": 0.23, "PBEsol": 0.41}, {"member": "Co", "note": "A reacted structure lies 0.7 eV lower in r²SCAN+rVV10. Its own record lists doubts.", "r²SCAN+rVV10": 0.89, "RPBE": 0.93}, {"member": "Cu", "note": "Its own record lists doubts.", "r²SCAN+rVV10": 0.58, "RPBE": 0.53, "PBEsol": 0.59}, {"member": "Mg", "note": "A reacted structure lies 3.1 eV lower in r²SCAN+rVV10. Its own record lists doubts.", "r²SCAN+rVV10": -0.68, "PBEsol": -0.59}, {"member": "Mo", "note": "A reacted structure lies 5.6 eV lower in r²SCAN+rVV10. Its own record lists doubts.", "r²SCAN+rVV10": 1.51, "PBEsol": 1.55}, {"member": "Ni", "note": "A reacted structure lies 0.5 eV lower in r²SCAN+rVV10. Its own record lists doubts.", "r²SCAN+rVV10": 0.76, "RPBE": 0.71}, {"member": "Pd", "note": "A reacted structure lies 0.3 eV lower in r²SCAN+rVV10. Its own record lists doubts.", "r²SCAN+rVV10": 0.56, "RPBE": 0.41, "PBEsol": 0.57}, {"member": "Pt", "note": "Its own record lists doubts.", "r²SCAN+rVV10": 0.85, "RPBE": 0.65, "PBEsol": 0.89}, {"member": "Rh", "note": "A reacted structure lies 0.9 eV lower in r²SCAN+rVV10. Its own record lists doubts.", "r²SCAN+rVV10": 1.17, "RPBE": 1.04, "PBEsol": 1.23}, {"member": "Zn", "note": "A reacted structure lies 0.9 eV lower in r²SCAN+rVV10. Its own record lists doubts.", "r²SCAN+rVV10": -0.02, "RPBE": -0.03, "PBEsol": -0.03}], "agreement": {"margin": 0.04, "RPBE against r²SCAN+rVV10": {"on_each_member's_sign": {"agree": 9, "disagree": 0, "too_close_to_tell": 1}, "on_each_pair's_order": {"agree": 41, "disagree": 1, "too_close_to_tell": 3}, "mean_difference": -0.069, "mean_absolute_difference_as_percent_of_the_mean_size": 18.6, "mean_absolute_difference_in_changes_between_members_as_percent_of_their_mean_size": 24.8}, "PBEsol against r²SCAN+rVV10": {"on_each_member's_sign": {"agree": 9, "disagree": 0, "too_close_to_tell": 1}, "on_each_pair's_order": {"agree": 43, "disagree": 0, "too_close_to_tell": 2}, "mean_difference": 0.028, "mean_absolute_difference_as_percent_of_the_mean_size": 4.8, "mean_absolute_difference_in_changes_between_members_as_percent_of_their_mean_size": 4.8}}}]}